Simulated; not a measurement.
{"formula": "V5RuGa2", "space_group": "P-4m2", "property": "plasma frequency and Fermi velocity", "method": {"name": "r²SCAN", "program": "The DFT code and BoltzTraP2 26.3.1", "known_error": "In our tests on 28 metals, its plasma frequencies missed the measured ones by 13% in the median and were mostly too high, most of all in the magnets Fe and FeSn, at 1.7 and 2.6 times the measured."}, "notes": ["BoltzTraP2 interpolated the bands from 448 irreducible k-points. The sums over the Fermi surface are at 300 K, without spin–orbit coupling. The plasma frequency is Drude's, unscreened. All electrons are taken to have one mean free path λ, which isn't calculated. Correlations that make electrons heavier are left out.", "These are the figures of the magnetic order that is given, and can change much with that order."], "caution": "The crystal's structure or ground state is in some doubt; see the notes after the results.", "structure": {"cell": {"a": 4.712, "c": 4.793}, "sites": [["V", "1a", 0, 0, 0], ["V", "4k", 0.2511, 0.5, 0.2508], ["Ru", "1d", 0, 0, 0.5], ["Ga", "2g", 0, 0.5, 0.7555]], "relaxed_in": "r²SCAN", "starting_structure": "a guess, made by putting other elements into another crystal's structure, and relaxing or resizing it with learned potentials"}, "values": {"plasma_frequency_eV": 2.76, "rms_fermi_velocity_1e5_m_per_s": 1.87, "resistivity_times_mean_free_path_1e-16_ohm_m2": 13.5, "lowest_plasma_frequency_eV": 2.06, "highest_plasma_frequency_eV": 3.05, "resistivity_times_mean_free_path_along_best_axis_1e-16_ohm_m2": 11.7, "resistivity_times_mean_free_path_along_worst_axis_1e-16_ohm_m2": 19.9, "spin_polarisation_of_current_percent": -15}, "ground_state": {"method": "r²SCAN", "program": "dft", "energy_above_hull_meV_per_atom": 0, "magnetic_order": "ferromagnetic", "kind_of_order_is_decided_in_this_method": false}, "notes_on_the_results": {"notes": ["The plasma frequency is 3.05 eV in the ab plane and 2.06 along c, with a root mean square of 2.76.", "The resistivity times λ is 11.7 × 10⁻¹⁶ Ω m² in the ab plane and 19.9 along c, with a harmonic mean of 13.5.", "The mean plasma frequency is 1.81 eV for the majority spin and 2.09 eV for the minority spin, which add in squares. In these sums the two spins have 0.43 and 0.68 states per eV and atom, with root-mean-square velocities of 1.96 and 1.81 × 10⁵ m/s. With one relaxation time, the current's spin polarisation is 15%, in favour of the minority spin.", "The remaining notes are on the crystal's structure and ground state.", "The magnetic order is undecided, since the lowest states are too close to rank with confidence. DFT often gives a metal weak moments that the real one lacks, so this one's may not be real."]}, "run_times": {"this_property": ["r²SCAN single point with band energies, 5 runs (8 atoms, 864 k-points, spin-polarised): from 22 s (bands at 80 k-points) to 40 s (bands at 448 k-points) on 16 vCPUs (AMD EPYC), summing to 2.7 min.", "BoltzTraP2, band interpolation and Boltzmann transport, 3 runs (8 atoms, 20 bands): from 7 s (80 irreducible k-points) to 11 s (448 irreducible k-points) on 4 vCPUs (AMD EPYC), summing to 26 s.", "Together these used 45 vCPU-minutes."]}}